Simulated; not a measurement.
{"formula": "Ca3La2Sn4", "space_group": "P2_1/c", "property": "Bader charges", "method": {"name": "r²SCAN, with Bader's analysis of the density", "program": "our DFT code", "known_error": "In our tests on over 100 crystals, our DFT code's and VASP's mean charges of an element differed by 0.01 e in the median, and by about 0.3 e at most, in perchlorates, where our DFT code's match a calculation with all the electrons."}, "notes": ["A Bader charge is not an oxidation state: in a salt it's usually smaller, and in an alloy it also counts how the atoms share the space.", "Our own script averages the atoms' charges, and gives any maximum of the density on a bond between two like atoms of a non-metal or metalloid to those atoms.", "The values leave out spin–orbit coupling."], "caution": "The crystal's structure or ground state is in some doubt; see the notes after the results.", "values": {"mean_charges_e": {"Ca": 1.34, "La": 1.43, "Sn": -1.72}, "mean_basin_volumes_Å3": {"Ca": 15.5, "La": 27.4, "Sn": 45.2}}, "structure": {"cell": {"a": 8.536, "b": 8.585, "c": 8.03, "beta": 106.68}, "sites": [["Ca", "2a", 0, 0, 0], ["Ca", "4e", 0.2542, 0.1742, 0.7499], ["La", "4e", 0.3051, 0.6866, 0.9259], ["Sn", "4e", 0.0112, 0.6233, 0.127], ["Sn", "4e", 0.4222, 0.0316, 0.1407]], "relaxed_in": "r²SCAN", "starting_structure": "a guess, made by putting other elements into another crystal's structure, and relaxing or resizing it with learned potentials"}, "ground_state": {"method": "r²SCAN", "program": "our DFT code", "energy_above_hull_meV_per_atom": 0, "magnetic_order": "none"}, "notes_on_the_results": {"notes": ["The remaining notes are on the crystal's structure and ground state.", "In r²SCAN, a gap as narrow as this crystal's is often half the real one, or less."]}, "run_times": {"this_property": ["Our DFT code, r²SCAN single point with Bader charges (18 atoms, 72 k-points): 19 s on 16 vCPUs (AMD EPYC)."]}}